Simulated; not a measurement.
{"formula": "Sr2PdSn2O8", "space_group": "C2/m", "property": "phonon spectrum", "method": {"name": "harmonic phonons by finite displacements in r²SCAN", "program": "The DFT code for the forces and phonopy 4.13 for the interpolation, with our own scripts for the force constants and sums", "known_error": "In our tests of r²SCAN on insulators without moments, the highest optical frequency at Γ, without any longitudinal shift, was typically 1.3% from the measured one (91 crystals) and the entropy at 298 K 1.2% (62), with nine in ten within about 6 and 4%, but one soft polar mode was 30% too low."}, "notes": ["The force constants are from frozen waves at 6 distinct wavevectors, on a superlattice that is at least 10 Å across.", "The LO–TO splitting is from Born charges and ε∞ found by perturbation theory with r²SCAN.", "The optical frequencies at Γ are without the shift of the longitudinal modes.", "The sums over the modes are given whether or not the crystal survives to each temperature, and leave out anharmonicity and thermal expansion.", "An instability between the calculated wavevectors could be missed, as could a weak one to a uniform strain.", "The Debye temperature is that of a Debye spectrum with the same mean frequency, and can lie far from the usual one, which rests on the sound waves.", "The dispersion's lines are in the reciprocal axes of the conventional cell, and run from Γ up to the wave that doubles the primitive cell. A point with * is interpolated, which is least sure for the lowest branches, and can make a real mode imaginary. At ζ = 0 the longitudinal modes have their shift for that direction.", "Wavevectors q are in the reciprocal axes of the conventional cell.", "The values leave out spin–orbit coupling.", "The remaining notes are on the crystal's structure and ground state.", "The gap of an oxide of Zn, Cd, In or tetravalent Sn in r²SCAN is often half the real one."], "structure": {"cell": {"a": 11.816, "b": 6.421, "c": 5.283, "beta": 109.82}, "sites": [["Sr", "4i", 0.2807, 0, 0.8412], ["Pd", "2a", 0, 0, 0], ["Sn", "4h", 0, 0.2597, 0.5], ["O", "4i", 0.0944, 0, 0.3967], ["O", "4i", 0.3891, 0, 0.5224], ["O", "8j", 0.1002, 0.2134, 0.8951]], "relaxed_in": "r²SCAN", "starting_structure": "a guess, made by putting other elements into another crystal's structure, and relaxing or resizing it with learned potentials"}, "values": {"has_imaginary_modes": false, "highest_frequency_cm-1": 658, "optical_frequencies_at_gamma_cm-1": [111, 124, 136, 141, 141, 156, 168, 175, 192, 211, 227, 243, 269, 283, 293, 324, 332, 358, 379, 406, 410, 421, 463, 475, 510, 530, 541, 549, 550, 556, 560, 570, 580, 589, 593, 609], "highest_longitudinal_frequency_at_gamma_cm-1": 658, "frequencies_at_zone_boundary_cm-1": {"q = (1, 0, 0)": [56, 58, 95, 113, 114, 133, 138, 139, 159, 167, 182, 186, 210, 228, 238, 268, 280, 292, 332, 334, 375, 381, 400, 410, 419, 463, 469, 500, 532, 546, 551, 556, 559, 565, 577, 583, 592, 616, 651], "q = (1/2, 1/2, 1/2)": [58, 91, 109, 114, 124, 130, 133, 138, 152, 160, 178, 192, 209, 235, 257, 264, 268, 290, 331, 340, 363, 365, 384, 429, 441, 468, 490, 508, 532, 532, 545, 554, 563, 569, 585, 594, 598, 608, 616], "q = (1/2, 1/2, 0)": [67, 76, 83, 106, 120, 138, 142, 149, 156, 180, 180, 186, 192, 215, 245, 268, 276, 301, 345, 346, 362, 375, 406, 409, 414, 460, 501, 521, 528, 549, 557, 561, 564, 570, 581, 585, 607, 608, 612], "q = (1, 0, 1/2)": [79, 84, 86, 104, 117, 118, 128, 138, 149, 156, 158, 196, 226, 237, 238, 240, 301, 303, 320, 342, 367, 371, 379, 384, 466, 474, 488, 522, 534, 534, 541, 552, 559, 576, 580, 588, 597, 604, 629], "q = (0, 0, 1/2)": [87, 96, 102, 110, 115, 117, 120, 140, 157, 159, 164, 190, 225, 228, 243, 244, 301, 314, 317, 342, 359, 375, 380, 385, 470, 477, 492, 508, 526, 538, 544, 556, 571, 572, 572, 585, 592, 608, 619]}, "dispersion_cm-1": {"(ζ, 0, 0)": {"ζ = 0": [0, 0, 0, 111, 124, 136, 141, 141, 156, 169, 192, 211, 227, 228, 243, 269, 283, 294, 324, 332, 358, 380, 409, 410, 421, 463, 475, 519, 530, 541, 549, 550, 557, 560, 580, 582, 593, 609, 653], "ζ = 1/2*": [31, 40, 75, 111, 124, 124, 134, 140, 156, 176, 181, 210, 212, 229, 240, 269, 282, 292, 328, 334, 368, 379, 405, 410, 419, 463, 472, 509, 530, 548, 548, 552, 557, 564, 579, 582, 593, 612, 652], "ζ = 1": [56, 58, 95, 113, 114, 133, 138, 139, 159, 167, 182, 186, 210, 228, 238, 268, 280, 292, 332, 334, 375, 381, 400, 410, 419, 463, 469, 500, 532, 546, 551, 556, 559, 565, 577, 583, 592, 616, 651]}, "(0, ζ, 0)": {"ζ = 0": [0, 0, 0, 111, 125, 136, 141, 141, 156, 168, 175, 192, 227, 236, 243, 269, 283, 293, 325, 332, 358, 379, 406, 412, 421, 475, 510, 530, 536, 541, 549, 550, 560, 570, 580, 589, 593, 609, 631], "ζ = 1/2*": [63, 73, 95, 108, 111, 132, 142, 147, 167, 177, 178, 185, 194, 215, 245, 268, 276, 300, 345, 350, 361, 376, 404, 409, 414, 458, 506, 524, 524, 548, 556, 560, 562, 574, 580, 593, 601, 607, 613], "ζ = 1": [56, 58, 95, 113, 114, 133, 138, 139, 159, 167, 182, 186, 210, 228, 238, 268, 280, 292, 332, 334, 375, 381, 400, 410, 419, 463, 469, 500, 532, 546, 551, 556, 559, 565, 577, 583, 592, 616, 651]}, "(0, 0, ζ)": {"ζ = 0": [0, 0, 0, 111, 124, 136, 141, 149, 156, 171, 181, 192, 211, 227, 243, 269, 283, 324, 331, 332, 358, 379, 410, 421, 422, 463, 475, 513, 541, 549, 550, 556, 557, 560, 580, 582, 593, 609, 645], "ζ = 1/4*": [49, 52, 85, 113, 126, 127, 129, 143, 146, 170, 173, 182, 217, 237, 246, 256, 289, 317, 325, 338, 358, 370, 394, 404, 453, 470, 486, 511, 533, 538, 548, 558, 562, 566, 578, 581, 595, 611, 632], "ζ = 1/2": [87, 96, 102, 110, 115, 117, 120, 140, 157, 159, 164, 190, 225, 228, 243, 244, 301, 314, 317, 342, 359, 375, 380, 385, 470, 477, 492, 508, 526, 538, 544, 556, 571, 572, 572, 585, 592, 608, 619]}}, "density_of_states": {"bin_width_cm-1": 40, "percent_of_modes": [0, 4, 8, 11, 7, 5, 6, 4, 6, 7, 4, 4, 5, 12, 11, 5, 0]}, "mean_frequency_cm-1": 346, "mean_frequency_by_element_cm-1": {"Sr": 143, "Pd": 274, "Sn": 206, "O": 441}, "debye_temperature_of_the_mean_frequency_K": 664, "widest_gap_cm-1": 0, "zero_point_energy_meV_per_atom": 64.4, "vibrational_free_energy_meV_per_atom": {"50 K": 64, "100 K": 63, "200 K": 53, "298 K": 36, "600 K": -52, "1000 K": -225}, "vibrational_entropy_J_per_K_mol_atoms": {"50 K": 1.4, "100 K": 5.1, "200 K": 13.1, "298 K": 20.0, "600 K": 35.1, "1000 K": 47.3}, "isochoric_heat_capacity_J_per_K_mol_atoms": {"50 K": 3.1, "100 K": 8.0, "200 K": 15.3, "298 K": 19.3, "600 K": 23.2, "1000 K": 24.3}, "isochoric_specific_heat_at_298_K_J_per_g_K": 0.388, "mean_on_site_force_constant_N_per_m": {"Sr": 123, "Pd": 638, "Sn": 413, "O": 203}, "rms_displacement_along_one_axis_at_298_K_Å": {"Sr": 0.082, "Pd": 0.061, "Sn": 0.067, "O": 0.083}, "rms_displacement_along_one_axis_at_0_K_Å": {"Sr": 0.04, "Pd": 0.03, "Sn": 0.031, "O": 0.055}, "rms_displacement_by_axis_at_298_K_Å": {"Sr": {"a": 0.078, "b": 0.081, "c": 0.089}, "Pd": {"a": 0.066, "b": 0.063, "c": 0.055}, "Sn": {"a": 0.074, "b": 0.06, "c": 0.067}, "O": {"a": 0.084, "b": 0.081, "c": 0.085}}}, "ground_state": {"method": "r²SCAN", "program": "dft", "energy_above_hull_meV_per_atom": 0, "magnetic_order": "none"}, "notes_on_the_results": {"notes": ["The zone's boundary is listed only where a wave doubles the cell. The softest mode there has 58% of its kinetic energy on Sn, 22% on O and 16% on Pd, and moves the atoms mostly along b.", "The spectrum has no gap wider than 6 cm⁻¹."]}, "run_times": {"this_property": ["r²SCAN single point (13 atoms, 192 k-points): 25 s on 4 vCPUs (AMD EPYC).", "r²SCAN single point, 105 runs: from 10 s (13 atoms, 192 k-points) to 38 s (26 atoms, 96 k-points) on 16 vCPUs, summing to 44 min.", "r²SCAN DFPT permittivity and Born charges with their ground state (13 atoms, 105 k-points, further k-points of its own for the field's response): 19 s on 16 vCPUs (AMD EPYC).", "phonopy, phonon spectrum and thermal properties from given force constants (13 atoms): 7 s on 4 vCPUs (AMD EPYC).", "phonopy, phonon density of states from given force constants (13 atoms): 3 s on 4 vCPUs (AMD EPYC).", "phonopy, phonon dispersion from given force constants (13 atoms): 2 s on 4 vCPUs (AMD EPYC).", "Together these used 12 vCPU-hours."]}}